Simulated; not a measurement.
{"reaction": "Ru(C6H6)(chd) + F → Ru(cyclo[CH2CHCHCHCHCH])(C6H6) + HF", "what": "Abstraction in the gas: F takes H from C.", "abbreviations": {"chd": "1,3-cyclohexadiene, C6H8", "C6H6": "benzene, C6H6"}, "about": "One reaction of two uncharged molecules in the gas. The first is a precursor for atomic layer or chemical vapour deposition, a fragment of one or the product of its earlier exchanges, and the other a co-reactant, etchant, by-product or radical that it may meet. Such reactions run where doses overlap, and are only analogues of those on a surface. The reaction was listed by rule, so the same pair may react faster in another way, and its molecules may never have been made. Each is taken as a monomer, though some, such as BH3 and many of Al's, dimerise. Formulas show which atoms are joined, and no multiple bonds.", "method": {"program": "PySCF 2.15.1, in Gaussian basis sets with density fitting. Elements beyond Kr have scalar-relativistic core potentials, and lighter ones no relativity.", "search": "The learned potential OrbMol-v2 searched each molecule's shapes, conformers and spins. It sought the path from random guesses with the bonds half made, and by drawing the free molecules together, and followed each saddle down on both sides. Isomers of one complex are taken to interconvert freely.", "structures": "The lowest few forms of each molecule and the lowest path's saddles were relaxed in ωB97X-D3(BJ), in def2-TZVP with def2-SVP on C and H. So were that path's intermediates, and the reactants' complex and the deepest one where the potential binds them by over 34 kJ/mol, in one whole spin. That functional also gave the harmonic vibrations (by finite differences), the dipoles, the Mayer bond orders and the Hirshfeld charges, whose free atoms are spherical, spin-restricted Hartree–Fock ones.", "energies": "Single points on those structures in def2-TZVPD, with no counterpoise correction. ωB97M-V is the main method, and each molecule has the spin that is lowest in it. Open shells are unrestricted, and so is a singlet saddle, pair's complex or molecule with a partly filled d shell, where ωB97X-D3(BJ) finds that lower. Those states were tested for stability only in that functional, from which the others start. The d⁰ molecules of Cr, Ru and Os were tested too, unless a doubt says otherwise, but are taken as open shells only where all four functionals prefer that by 8 kJ/mol or more, since exact exchange favours it. Other singlet molecules are restricted and untested. r²SCAN has no exact exchange, and usually puts barriers too low. Spin–orbit coupling is left out, but for the levels of free O, OH and halogen atoms, which are from separate first-order PBE0 runs in our DFT code.", "thermal_terms": "Ideal gases at 1 bar, of rigid rotors with unscaled harmonic vibrations, each in one conformer. The entropy of modes under about 100 cm⁻¹ is damped by Grimme's formula. All the methods share these terms.", "rates": "Transition-state theory from the free reactants over each saddle, with Eckart's tunnelling. That is in series with their meeting, as hard spheres 5 Å across, and with the products' parting, by detailed balance with such a meeting (or for a single product, with its falling apart at kT/h). They're forward rates, in the limit of high pressure, with any complex in a steady state. An error of 10 kJ/mol changes one eightfold at 300 °C. The shared entropies' error can be tenfold too, and isn't in the spread."}, "known_errors": ["Against measurements on small molecules, ωB97M-V missed three of our five marks. Its reaction enthalpies are off by 7 kJ/mol on average (8%) in 27 cases with no transition metal, which passed, and by 20 (24%) in 14 with one, which missed. Its 16 rates of abstraction are off threefold on average, which passed. Its 12 other rates are off twentyfold, and their changes between like cases by 106%, which missed. The worst are its only two of transition metals: Ti(NMe2)4 with NH3 is ten million times too slow, for no known reason, and Fe(CO)4 with H2, which changes spin, 20,000 times too fast. Its 20 activation energies are off by 7 kJ/mol (42%), which missed. In that order CCSD(T), which lacks that Ti case, is off by 6%, 16%, elevenfold, eightfold and 21%. Four more cases have no calculated rate. Nearly all the rates are of silanes and germanes, and none is of Mo, W, Ru, Rh or Ir, nor of an exchange between centres, a silylation, an addition to an oxo or a transfer of O.", "In 47 random cases with a rate, most of them small, a separate search from other random starts gave one over ten times higher in 1 (2%), by 300,000 times, and over ten times lower in 2.", "DFT refines only the potential's lowest saddle for a stage, unless that fails. "], "molecules": {"Ru(C6H6)(chd)": {"spin": "singlet", "reacting_bonds": ["C–H 1.10 Å, order 0.94"], "charges_e": ["Ru +0.32", "C -0.08"], "dipole_D": 2.07, "symmetry_number": 1}, "F": {"spin": "doublet", "dipole_D": 0.0, "symmetry_number": 1}, "Ru(cyclo[CH2CHCHCHCHCH])(C6H6)": {"spin": "doublet", "charges_e": ["Ru +0.29"], "dipole_D": 1.59, "symmetry_number": 1}, "HF": {"spin": "singlet", "reacting_bonds": ["F–H 0.93 Å, order 0.97"], "charges_e": ["F -0.22"], "dipole_D": 1.9, "symmetry_number": 1}}, "reaction_enthalpy_at_298_K_kJ_mol": {"ωB97M-V": -207.6, "PW6B95-D3(BJ)": -211.8, "PBE0-D3(BJ)": -201.3, "r²SCAN-D4": -211.3, "range": "10.5 kJ/mol, 5% of their mean size", "signs": "agree"}, "of_which_zero_point_kJ_mol": -11.9, "reaction_entropy_at_298_K_J_mol_K": 21.6, "ωB97M-V_reaction_free_energy_at_1_bar_kJ_mol": {"100 °C": -215.7, "200 °C": -218.0, "300 °C": -220.4, "400 °C": -222.7}, "paths": [{"whole_spin": "doublet", "tries": 88, "path": "The lowest found. A lower one may exist.", "stages": [{"no_barrier": "On the potential the free reactants can fall together into the products' complex with no barrier. ωB97X-D3(BJ) single points at 17 places on that approach, from -108 to -203 kJ/mol over those molecules in their lowest spins, show none over 4 kJ/mol, though one between two of them wouldn't show, and that functional and basis tend to bind more than ωB97M-V does."}], "lowest_complexes_found": [{"what": "the reactants' complex", "enthalpy_over_the_free_reactants_at_298_K_kJ_mol": {"ωB97M-V": -239.9, "PW6B95-D3(BJ)": -237.0, "PBE0-D3(BJ)": -230.9, "r²SCAN-D4": -256.9, "range": "26.0 kJ/mol, 11% of their mean size", "signs": "agree"}, "entropy_at_298_K_J_mol_K": -101.7, "parting": ["C–H 1.10 Å, order 0.94"], "forming": ["F–H 3.57 Å, order 0.00"], "other_bonds_between_the_two": ["Ru–F 1.94 Å, order 0.61"], "charge_on_the_first_reactants_atoms_e": 0.39, "spin_on_them": 0.94}, {"what": "the products' complex", "enthalpy_over_the_free_reactants_at_298_K_kJ_mol": {"ωB97M-V": -238.2, "PW6B95-D3(BJ)": -241.3, "PBE0-D3(BJ)": -232.0, "r²SCAN-D4": -243.4, "range": "11.4 kJ/mol, 5% of their mean size", "signs": "agree"}, "entropy_at_298_K_J_mol_K": -101.7, "parting": ["C–H 2.26 Å, order 0.05"], "forming": ["F–H 0.94 Å, order 0.90"], "charge_on_the_first_reactants_atoms_e": 0.23, "spin_on_them": 1.0}]}], "rates": {"no_saddle": "The methods enter only by the reaction's free energy, so their agreement says nothing of the rate's error.", "°C": [100, 200, 300, 400], "log10_rate_constant_cm3_per_molecule_and_s": {"hard spheres": [-9.3, -9.2, -9.2, -9.2]}, "ωB97M-V_log10_chance_per_collision": [0.0, 0.0, 0.0, 0.0], "ωB97M-V_limited_at_300_°C_by": "the reactants' meeting, so this is only a ceiling, and the need to line up can make the real rate far lower"}, "run_times": ["search over shapes, conformers and spins, with the learned potential OrbMol-v2, 2 runs (26 to 27 atoms): 127 to 185 s each on 16 vCPUs (AMD EPYC, Intel Xeon).", "ωB97X-D3(BJ) relaxations and vibrations, and single points in four functionals, in PySCF, 2 runs (26 to 27 atoms): 5,092 to 7,426 s each on 8 vCPUs (AMD EPYC).", "ωB97X-D3(BJ) relaxations and vibrations, and single points in four functionals, in PySCF, 2 runs (1 to 2 atoms): 7 to 10 s each on 4 vCPUs (AMD EPYC, Intel Xeon).", "search over shapes, conformers and spins, with the learned potential OrbMol-v2 (2 atoms): 12 s on 4 vCPUs (AMD EPYC).", "search for a reaction's path, with the learned potential OrbMol-v2 (28 atoms): 1,211 s on 16 vCPUs (AMD EPYC).", "ωB97X-D3(BJ) single points along a path, in PySCF (28 atoms): 2,182 s on 16 vCPUs (Intel Xeon).", "ωB97X-D3(BJ) relaxation of a complex, its vibrations, and single points in four functionals, in PySCF, 2 runs (28 atoms): 6,044 to 6,045 s each on 16 vCPUs (AMD EPYC)."]}